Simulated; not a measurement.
{"series": "The (110) films of AuAl2 (fluorite)", "what_changes": "the thickness", "about": "These values are gathered from the members' own records, and the series may have further members that aren't given here. A pair of members is compared in the methods that have both. The methods disagree on it if two put it in opposite orders, each by more than any stated margin, and it's otherwise too close to tell if one is within that margin. Signs are counted likewise. A percentage is null where the mean size is within the margin. Agreement between methods doesn't show that they're right.", "quantities": [{"quantity": "the ballistic conductance per area along [1-10], in 1/(fΩ m²)", "methods_and_checks": ["Plane-wave DFT in VASP, for perfect, free-standing cuts through the crystal, relaxed in r²SCAN in their shortest repeat, and scaled to each other method's lattice. PBEsol+SOC has spin–orbit coupling. Sizes are nominal. The ballistic conductance counts the open channels at 300 K, and isn't a resistivity. It hasn't been checked against measurements."], "members": [{"member": "0.21 nm, of Al2Au", "r²SCAN": 1.69, "PBEsol": 1.64, "RPBE": 1.59, "PBEsol+SOC": 1.33}, {"member": "0.42 nm, of Al4Au2", "r²SCAN": 0.613, "PBEsol": 0.615, "RPBE": 0.598, "PBEsol+SOC": 0.574}, {"member": "0.64 nm, of Al6Au3", "r²SCAN": 0.717, "PBEsol": 0.731, "RPBE": 0.718, "PBEsol+SOC": 0.687}, {"member": "0.85 nm, of Al8Au4", "r²SCAN": 0.651, "PBEsol": 0.695, "RPBE": 0.699, "PBEsol+SOC": 0.635}, {"member": "1.06 nm, of Al10Au5", "r²SCAN": 0.68, "PBEsol": 0.692, "RPBE": 0.657, "PBEsol+SOC": 0.608}, {"member": "1.49 nm, of Al14Au7", "r²SCAN": 0.687, "PBEsol": 0.69, "RPBE": 0.669, "PBEsol+SOC": 0.596}, {"member": "1.70 nm, of Al16Au8", "r²SCAN": 0.691, "PBEsol": 0.692, "RPBE": 0.664, "PBEsol+SOC": 0.611}, {"member": "2.34 nm, of Al22Au11", "r²SCAN": 0.625, "PBEsol": 0.63, "RPBE": 0.608, "PBEsol+SOC": 0.592}, {"member": "2.97 nm, of Al28Au14", "r²SCAN": 0.655, "PBEsol": 0.663, "RPBE": 0.634, "PBEsol+SOC": 0.604}], "agreement": {"margin": 0.02, "all methods": {"on_each_member's_sign": {"agree": 9, "disagree": 0}, "on_each_pair's_order": {"agree": 20, "disagree": 3, "too_close_to_tell": 13}}, "PBEsol against r²SCAN": {"on_each_member's_sign": {"agree": 9, "disagree": 0}, "on_each_pair's_order": {"agree": 28, "disagree": 0, "too_close_to_tell": 8}, "mean_difference": 0.00433, "mean_absolute_difference_as_percent_of_the_mean_size": 2.0, "mean_absolute_difference_in_changes_between_members_as_percent_of_their_mean_size": 9.4}, "RPBE against r²SCAN": {"on_each_member's_sign": {"agree": 9, "disagree": 0}, "on_each_pair's_order": {"agree": 27, "disagree": 3, "too_close_to_tell": 6}, "mean_difference": -0.0191, "mean_absolute_difference_as_percent_of_the_mean_size": 3.9, "mean_absolute_difference_in_changes_between_members_as_percent_of_their_mean_size": 14.8}, "PBEsol+SOC against r²SCAN": {"on_each_member's_sign": {"agree": 9, "disagree": 0}, "on_each_pair's_order": {"agree": 21, "disagree": 3, "too_close_to_tell": 12}, "mean_difference": -0.0858, "mean_absolute_difference_as_percent_of_the_mean_size": 11.0, "mean_absolute_difference_in_changes_between_members_as_percent_of_their_mean_size": 35.9}}}, {"quantity": "the ballistic conductance per area along [001], in 1/(fΩ m²)", "methods_and_checks": ["Plane-wave DFT in VASP, for perfect, free-standing cuts through the crystal, relaxed in r²SCAN in their shortest repeat, and scaled to each other method's lattice. PBEsol+SOC has spin–orbit coupling. Sizes are nominal. The ballistic conductance counts the open channels at 300 K, and isn't a resistivity. It hasn't been checked against measurements."], "members": [{"member": "0.21 nm, of Al2Au", "r²SCAN": 1.33, "PBEsol": 1.33, "RPBE": 1.35, "PBEsol+SOC": 1.25}, {"member": "0.42 nm, of Al4Au2", "r²SCAN": 0.662, "PBEsol": 0.676, "RPBE": 0.676, "PBEsol+SOC": 0.632}, {"member": "0.64 nm, of Al6Au3", "r²SCAN": 0.764, "PBEsol": 0.776, "RPBE": 0.76, "PBEsol+SOC": 0.743}, {"member": "0.85 nm, of Al8Au4", "r²SCAN": 0.689, "PBEsol": 0.72, "RPBE": 0.728, "PBEsol+SOC": 0.611}, {"member": "1.06 nm, of Al10Au5", "r²SCAN": 0.642, "PBEsol": 0.674, "RPBE": 0.673, "PBEsol+SOC": 0.497}, {"member": "1.49 nm, of Al14Au7", "r²SCAN": 0.64, "PBEsol": 0.645, "RPBE": 0.624, "PBEsol+SOC": 0.505}, {"member": "1.70 nm, of Al16Au8", "r²SCAN": 0.624, "PBEsol": 0.647, "RPBE": 0.643, "PBEsol+SOC": 0.511}, {"member": "2.34 nm, of Al22Au11", "r²SCAN": 0.536, "PBEsol": 0.552, "RPBE": 0.558, "PBEsol+SOC": 0.441}, {"member": "2.97 nm, of Al28Au14", "r²SCAN": 0.608, "PBEsol": 0.617, "RPBE": 0.613, "PBEsol+SOC": 0.483}], "agreement": {"margin": 0.02, "all methods": {"on_each_member's_sign": {"agree": 9, "disagree": 0}, "on_each_pair's_order": {"agree": 28, "disagree": 1, "too_close_to_tell": 7}}, "PBEsol against r²SCAN": {"on_each_member's_sign": {"agree": 9, "disagree": 0}, "on_each_pair's_order": {"agree": 31, "disagree": 0, "too_close_to_tell": 5}, "mean_difference": 0.0158, "mean_absolute_difference_as_percent_of_the_mean_size": 2.2, "mean_absolute_difference_in_changes_between_members_as_percent_of_their_mean_size": 6.3}, "RPBE against r²SCAN": {"on_each_member's_sign": {"agree": 9, "disagree": 0}, "on_each_pair's_order": {"agree": 30, "disagree": 0, "too_close_to_tell": 6}, "mean_difference": 0.0144, "mean_absolute_difference_as_percent_of_the_mean_size": 2.6, "mean_absolute_difference_in_changes_between_members_as_percent_of_their_mean_size": 9.6}, "PBEsol+SOC against r²SCAN": {"on_each_member's_sign": {"agree": 9, "disagree": 0}, "on_each_pair's_order": {"agree": 29, "disagree": 1, "too_close_to_tell": 6}, "mean_difference": -0.0913, "mean_absolute_difference_as_percent_of_the_mean_size": 12.7, "mean_absolute_difference_in_changes_between_members_as_percent_of_their_mean_size": 24.7}}}, {"quantity": "the excess energy over the bulk and any surplus element, for the nominal surface, as a mean of both faces, in J/m²", "methods_and_checks": ["Plane-wave DFT in VASP, for perfect, free-standing cuts through the crystal, relaxed in r²SCAN in their shortest repeat, and scaled to each other method's lattice. PBEsol+SOC has spin–orbit coupling. Sizes are nominal. The ballistic conductance counts the open channels at 300 K, and isn't a resistivity. It hasn't been checked against measurements."], "members": [{"member": "0.21 nm, of Al2Au", "r²SCAN": 1.16, "PBEsol": 1.18, "RPBE": 0.86}, {"member": "0.42 nm, of Al4Au2", "r²SCAN": 1.26, "PBEsol": 1.27, "RPBE": 0.95}, {"member": "0.64 nm, of Al6Au3", "r²SCAN": 1.34, "PBEsol": 1.33, "RPBE": 1.02}, {"member": "0.85 nm, of Al8Au4", "r²SCAN": 1.36, "PBEsol": 1.36, "RPBE": 1.05}, {"member": "1.06 nm, of Al10Au5", "r²SCAN": 1.35, "PBEsol": 1.35, "RPBE": 1.03}, {"member": "1.49 nm, of Al14Au7", "r²SCAN": 1.34, "PBEsol": 1.34, "RPBE": 1.02}, {"member": "1.70 nm, of Al16Au8", "r²SCAN": 1.34, "PBEsol": 1.34, "RPBE": 1.03}, {"member": "2.34 nm, of Al22Au11", "r²SCAN": 1.33, "PBEsol": 1.34, "RPBE": 1.02}, {"member": "2.97 nm, of Al28Au14", "r²SCAN": 1.34, "PBEsol": 1.34, "RPBE": 1.03}], "agreement": {"margin": 0.03, "all methods": {"on_each_member's_sign": {"agree": 9, "disagree": 0}, "on_each_pair's_order": {"agree": 15, "disagree": 0, "too_close_to_tell": 21}}, "PBEsol against r²SCAN": {"on_each_member's_sign": {"agree": 9, "disagree": 0}, "on_each_pair's_order": {"agree": 15, "disagree": 0, "too_close_to_tell": 21}, "mean_difference": 0.00333, "mean_absolute_difference_as_percent_of_the_mean_size": 0.4, "mean_absolute_difference_in_changes_between_members_as_percent_of_their_mean_size": 15.6}, "RPBE against r²SCAN": {"on_each_member's_sign": {"agree": 9, "disagree": 0}, "on_each_pair's_order": {"agree": 15, "disagree": 0, "too_close_to_tell": 21}, "mean_difference": -0.312, "mean_absolute_difference_as_percent_of_the_mean_size": 23.8, "mean_absolute_difference_in_changes_between_members_as_percent_of_their_mean_size": 11.9}}}]}